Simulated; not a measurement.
{"material": "P4/nmm HfSiS(001) on C2/m Al₂O₃(100)", "family": "metals on semiconductors and insulators", "design": {"substrate": "Al2O3 C2/m", "film": "HfSiS", "fit": 1}, "method": "One abrupt interface between two stoichiometric slabs in vacuum, at 0 K, with the film strained to the substrate. Indices are on the axes of each space group's standard setting. Each crystal was relaxed beforehand in r²SCAN+rVV10 in VASP. The learned potential PET-MAD ranked its faces and endings, and with D3 chose the arrangement, and but for magnetic metals and some other magnets set the film's thinning and inner displacements and each slab's far face, which DFT holds as they are. r²SCAN+rVV10 in our DFT code (PAW, 480 eV, dipole correction) relaxed up to 6 Å on each side of the interface, and the same atoms of each slab alone, for up to three pairs of endings. The values are those of the pair with the highest work of separation less the cost of its two cuts, which is the potential's less what the bare slabs gain in DFT. Band edges are those of the unstrained bulk crystals in HSE06, plus any spin–orbit shift from r²SCAN in VASP, lined up by the atoms' potentials in each slab's middle, and followed to the interface along any field there.", "check_against_measurements": {"summary": "The barriers were compared with published measurements on 249 pairs, whatever face was measured and with a pair's two barriers related by its measured gap, and were 0.45 eV off for electrons and 0.53 for holes (root mean square), with the largest misses on wide gaps. Their differences between two substrates under one metal beat predicting none, though for electrons only narrowly without the gaps of over 5 eV, but those between two metals on one substrate didn't: they were 0.44 eV off against 0.38, though 70% of those measured at 0.2 eV or more had the right sign. The works were compared with those of 62 pairs, mostly from liquid drops on ceramics or glass and then raised by 28% (the median by which the solid metals' calculated surface energies exceed their liquids' measured surface tensions), and were 0.76 J/m² too high on average, most of all on nitrides, SiC and diamond, and their differences were worse than predicting none (1.04 against 0.54 J/m²). The dipole is unchecked. Where two metals' barriers were calculated to differ by 0.65 eV or more, the measured difference was typically a third of that, so a ranking of metals is the calculation's, and may not hold in real contacts. The 25 electron barriers that were calculated at 0.6 eV or less, with 1.5 eV or more for holes, were 0.5 eV too low on average. About a fifth of the library was added after this comparison: most of its magnets, ordered alloys and semimetals, every crystal of over 24 atoms, and those with Pr, Nd or a noble gas. Eleven electron barriers with those metals, seven of them Cr's, were then 0.77 eV off, or 0.43 without Cr on BN, which was 2.2 eV too low. Three more were stopped unfinished.", "properties": {"electron barrier": {"bar": "missed, with an error in a change of substrate of 0.63 eV, against a bar of 0.40 and 1.31 for predicting no change", "least_change_taken_as_resolved": "0.65 eV"}, "hole barrier": {"bar": "missed, with an error in a change of substrate of 0.80 eV, against a bar of 0.40 and 1.71 for predicting no change", "least_change_taken_as_resolved": "0.8 eV"}}, "failed": {"a barrier's change between two metals on one substrate": "an error of 0.44 eV, against a bar of 0.40 and 0.38 for predicting no change", "work of separation": "an error in a change of 1.04 J/m², against a bar of 0.45 and 0.54 for predicting no change"}}, "known_limit": "Against measurements of liquid metals on crystals with a gap, this method's works of separation did worse than predicting no change. They are those of ideal, clean faces, and can be many times the measured ones, above all on diamond, SiC and nitrides. Our DFT code often warns that a k-mesh, which is shifted off Γ, lacks the crystal's symmetry. For 107 bulk crystals with that warning, the HSE06 gaps were within 0.1 eV of VASP's. Its effect on the slabs is untested.", "warnings": ["Nothing tests how far the two crystals would react in time, or whether this interface could be grown. Other faces, endings or oxygen contents can give very different values."], "caution": "Some of these results are doubtful; see the notes after them.", "substrate": {"formula": "Al2O3", "space_group": "C2/m", "lattice_lengths_A": [11.754, 2.903, 5.61], "face": "(100)", "cells_in_the_ending": 1, "outer_planes_before_relaxing": "AlO₂, Al at 0.9 Å, O₂ at 2.0 Å", "on_the_relaxed_bare_face": "each element's outermost atom lies at a depth of 0.0 Å for O and 0.3 Å for Al", "hse06_gap_eV": 6.64, "r2scan_rvv10_gap_without_spin_orbit_coupling_eV": 5.57, "spin_orbit_coupling_included": false, "bare_ionisation_energy_eV": 7.94, "bare_electron_affinity_eV": 1.3}, "film": {"formula": "HfSiS", "space_group": "P4/nmm", "lattice_lengths_A": [3.515, 3.515, 7.999], "face": "(001)", "cells_in_the_ending": 1, "outer_planes_before_relaxing": "S, Hf at 0.9 Å", "on_the_relaxed_bare_face": "each element's outermost atom lies at a depth of 0.0 Å for S, 1.0 Å for Hf and 3.1 Å for Si", "note": "The lattice lengths are the unstrained crystal's, and the bare levels the strained film's.", "bare_work_function_eV": 4.83}, "fit": "5 cells of HfSiS(001) on 4 of Al₂O₃(100), with [2-10] along [021], in 65.1 Å² and 220 atoms; the film is strained by +4.5% and +0.9% in the plane and −1.6% along its normal", "values": {"electron_barrier_eV": 3.57, "hole_barrier_eV": 3.06, "work_of_separation_J_per_m2": 0.33, "shortest_distance_across_A": 3.09, "interface_dipole_eV": -0.05}, "standard_errors": {}, "definitions": {"electron_barrier_eV": "The substrate's conduction edge less the Fermi level.", "hole_barrier_eV": "The Fermi level less the substrate's valence edge.", "work_of_separation_J_per_m2": "The energy to part the interface into two relaxed slabs, with the film still strained.", "shortest_distance_across_A": "The shortest distance between an atom of the substrate and one of the film.", "interface_dipole_eV": "How far joining raises the film's levels against the substrate's, from where a common vacuum level puts them."}, "search": ["the learned potential PET-MAD, with D3's dispersion, relaxed 32 placings, and has a work of separation of 0.35 J/m² for this one", "Al₂O₃ ends, before relaxing and in one cell of its face, in AlO₂, Al at 0.9 Å, O₂ at 2.0 Å", "HfSiS ends, before relaxing and in one cell of its face, in S, Hf at 0.9 Å"], "other_endings": [], "bonding": "shortest distance across 3.09 Å (S–O, the film's atom first); contacts within 1.17 times their covalent radii and 0.7 Å of both atoms' shortest: none", "structure": {"cell_A": [[5.806, 5.61, 0.0], [-5.806, 5.61, 0.0], [0.0, 0.0, 51.2]], "symbols": "O O Al Al O O Al Al O O O O Al Al O O Al Al O O O O Al Al O O Al Al O O O O Al Al O O Al Al O O O O Al Al O O Al Al O O O O Al Al O O Al Al O O O O Al Al O O Al Al O O O O Al Al O O Al Al O O O O Al Al O O Al Al O O O O Al Al O O Al Al O O O O Al Al O O Al Al O O O O Al Al O O Al Al O O O O Al Al O O Al Al O O O O Al Al O O Al Al O O O O Al Al O O Al Al O O O O Al Al O O Al Al O O S Hf Si Si Hf S S Hf Si Si Hf S S Hf Si Si Hf S S Hf Si Si Hf S S Hf Si Si Hf S S Hf Si Si Hf S S Hf Si Si Hf S S Hf Si Si Hf S S Hf Si Si Hf S S Hf Si Si Hf S", "substrate_atoms": 160, "positions_from_the_learned_potential_A": [[-1.45, 6.75, 6.7], [4.35, 4.31, 6.73], [2.9, 5.53, 6.96], [-1.45, 8.33, 7.54], [-2.9, 8.31, 8.56], [2.9, 5.56, 8.78], [4.35, 5.52, 9.75], [-2.9, 8.41, 10.44], [-1.45, 9.57, 10.53], [-1.45, 7.06, 10.64], [-2.9, 8.25, 12.39], [-0.0, 5.72, 12.51], [-1.45, 6.89, 12.56], [2.9, 4.16, 13.32], [-1.45, 9.72, 14.31], [-1.45, 7.02, 14.41], [-2.9, 6.97, 15.4], [4.35, 4.23, 16.16], [2.9, 5.41, 16.21], [-0.0, 8.49, 16.33], [-1.45, 9.67, 18.09], [-1.45, 7.14, 18.22], [-2.9, 8.32, 18.26], [4.35, 5.59, 19.03], [2.9, 5.54, 20.01], [2.9, 2.83, 20.12], [-1.45, 8.39, 21.1], [-2.9, 5.66, 21.87], [-1.45, 6.84, 21.91], [4.35, 4.31, 22.04], [2.91, 5.48, 23.78], [-0.0, 8.58, 23.89], [-1.45, 9.75, 23.98], [-2.9, 7.03, 24.7], [-1.45, 6.99, 25.68], [4.37, 4.23, 25.87], [0.0, 9.83, 26.89], [-1.44, 7.0, 27.52], [0.02, 8.23, 27.7], [0.03, 5.78, 27.7], [-4.35, 6.75, 6.7], [1.45, 4.31, 6.73], [0.0, 5.53, 6.96], [1.45, 2.72, 7.54], [0.0, 2.7, 8.56], [0.0, 5.56, 8.78], [1.45, 5.52, 9.75], [0.0, 2.8, 10.44], [1.45, 3.97, 10.53], [1.45, 1.45, 10.64], [0.0, 2.64, 12.39], [-2.9, 5.72, 12.51], [-4.35, 6.89, 12.56], [0.0, 4.16, 13.32], [1.45, 4.11, 14.31], [1.45, 1.41, 14.41], [-0.0, 1.36, 15.4], [1.45, 4.23, 16.16], [-0.0, 5.41, 16.21], [2.9, 2.88, 16.33], [1.45, 4.06, 18.09], [1.45, 1.53, 18.22], [-0.0, 2.71, 18.26], [1.45, 5.59, 19.03], [0.0, 5.54, 20.01], [-0.0, 2.83, 20.12], [1.45, 2.78, 21.1], [0.0, 0.05, 21.87], [-4.35, 6.84, 21.91], [1.45, 4.31, 22.04], [-0.01, 5.49, 23.79], [2.91, 2.97, 23.9], [1.46, 4.14, 23.97], [0.02, 1.42, 24.68], [-4.35, 7.0, 25.68], [1.46, 4.23, 25.85], [2.91, 4.21, 26.86], [1.44, 1.42, 27.52], [-2.89, 8.26, 27.74], [-2.91, 5.78, 27.76], [1.45, 6.75, 6.7], [-4.35, 4.31, 6.73], [0.0, 11.14, 6.96], [1.45, 8.33, 7.54], [0.0, 8.31, 8.56], [0.0, 11.17, 8.78], [-4.35, 5.52, 9.75], [0.0, 8.41, 10.44], [1.45, 9.57, 10.53], [1.45, 7.06, 10.64], [0.0, 8.25, 12.39], [2.9, 5.72, 12.51], [1.45, 6.89, 12.56], [-0.0, 9.77, 13.32], [1.45, 9.72, 14.31], [1.45, 7.02, 14.41], [-0.0, 6.97, 15.4], [-4.35, 4.23, 16.16], [-0.0, 11.02, 16.21], [-2.9, 2.88, 16.33], [1.45, 9.67, 18.09], [1.45, 7.14, 18.22], [-0.0, 8.32, 18.26], [-4.35, 5.59, 19.03], [-0.0, 11.15, 20.01], [-0.0, 8.44, 20.12], [1.45, 8.39, 21.1], [0.0, 5.66, 21.87], [1.45, 6.84, 21.91], [-4.35, 4.31, 22.04], [0.01, 11.1, 23.79], [-2.9, 2.98, 23.89], [1.45, 9.76, 23.98], [-0.02, 7.03, 24.68], [1.45, 6.99, 25.62], [-4.36, 4.25, 25.87], [-2.91, 4.23, 26.86], [1.46, 7.0, 27.42], [2.89, 8.24, 27.64], [2.92, 5.8, 27.66], [4.35, 6.75, 6.7], [-1.45, 4.31, 6.73], [-2.9, 5.53, 6.96], [-1.45, 2.72, 7.54], [2.9, 8.31, 8.56], [-2.9, 5.56, 8.78], [-1.45, 5.52, 9.75], [2.9, 8.41, 10.44], [-1.45, 3.97, 10.53], [-1.45, 1.45, 10.64], [2.9, 8.25, 12.39], [-0.0, 0.11, 12.51], [4.35, 6.89, 12.56], [-2.9, 4.16, 13.32], [-1.45, 4.11, 14.31], [-1.45, 1.41, 14.41], [2.9, 6.97, 15.4], [-1.45, 4.23, 16.16], [-2.9, 5.41, 16.21], [-0.0, 2.88, 16.33], [-1.45, 4.06, 18.09], [-1.45, 1.53, 18.22], [2.9, 8.32, 18.26], [-1.45, 5.59, 19.03], [-2.9, 5.54, 20.01], [-2.9, 2.83, 20.12], [-1.45, 2.78, 21.1], [2.9, 5.66, 21.87], [4.35, 6.84, 21.91], [-1.45, 4.31, 22.04], [-2.9, 5.49, 23.79], [0.01, 2.98, 23.9], [-1.45, 4.15, 23.97], [2.9, 7.03, 24.65], [4.36, 6.99, 25.61], [-1.46, 4.25, 25.85], [0.0, 4.22, 26.84], [-1.46, 1.42, 27.42], [-0.02, 2.65, 27.67], [-0.02, 0.2, 27.73], [1.18, 7.61, 44.5], [-2.3, 3.12, 43.56], [1.76, 9.29, 41.46], [2.92, 7.05, 41.45], [1.18, 7.6, 39.34], [-2.3, 3.12, 38.49], [1.18, 7.6, 36.58], [-2.3, 3.12, 35.73], [1.76, 9.29, 33.63], [2.92, 7.04, 33.62], [1.18, 7.62, 31.54], [-2.27, 3.11, 30.62], [4.67, 6.48, 44.5], [1.18, 2.0, 43.56], [-0.56, 2.56, 41.46], [-5.2, 5.92, 41.45], [4.67, 6.48, 39.34], [1.18, 1.99, 38.49], [4.67, 6.48, 36.58], [1.18, 1.99, 35.73], [-0.55, 2.56, 33.62], [-5.2, 5.92, 33.62], [4.67, 6.47, 31.54], [1.19, 1.96, 30.56], [0.02, 4.24, 44.5], [2.34, 5.36, 43.56], [0.6, 5.92, 41.46], [1.76, 3.68, 41.45], [0.02, 4.24, 39.34], [2.35, 5.36, 38.49], [0.02, 4.24, 36.58], [2.34, 5.36, 35.73], [0.6, 5.92, 33.62], [1.76, 3.68, 33.61], [0.02, 4.24, 31.51], [2.32, 5.37, 30.63], [-2.3, 8.73, 44.5], [0.02, 9.85, 43.56], [4.08, 4.8, 41.46], [-0.56, 8.17, 41.45], [-2.3, 8.73, 39.34], [0.02, 9.85, 38.49], [-2.3, 8.73, 36.58], [0.02, 9.85, 35.73], [4.08, 4.8, 33.63], [-0.56, 8.17, 33.62], [-2.3, 8.74, 31.52], [0.02, 9.85, 30.61], [-3.46, 5.36, 44.5], [-1.14, 6.48, 43.56], [-2.88, 7.04, 41.46], [-1.72, 4.8, 41.45], [-3.46, 5.36, 39.34], [-1.14, 6.48, 38.49], [-3.46, 5.36, 36.58], [-1.14, 6.48, 35.73], [-2.88, 7.05, 33.62], [-1.72, 4.8, 33.61], [-3.46, 5.35, 31.51], [-1.15, 6.52, 30.56]], "relaxed_positions_A": [[-1.45, 6.75, 6.7], [4.35, 4.31, 6.73], [2.9, 5.53, 6.96], [-1.45, 8.33, 7.54], [-2.9, 8.31, 8.56], [2.9, 5.56, 8.78], [4.35, 5.52, 9.75], [-2.9, 8.41, 10.44], [-1.45, 9.57, 10.53], [-1.45, 7.06, 10.64], [-2.9, 8.25, 12.39], [0.0, 5.72, 12.51], [-1.45, 6.89, 12.56], [2.9, 4.16, 13.32], [-1.45, 9.72, 14.31], [-1.45, 7.02, 14.41], [-2.9, 6.97, 15.4], [4.35, 4.23, 16.16], [2.9, 5.41, 16.21], [0.0, 8.49, 16.33], [-1.45, 9.67, 18.09], [-1.45, 7.14, 18.22], [-2.9, 8.32, 18.26], [4.35, 5.59, 19.03], [2.9, 5.54, 20.01], [2.9, 2.83, 20.12], [-1.45, 8.39, 21.1], [-2.9, 5.66, 21.87], [-1.45, 6.84, 21.91], [4.35, 4.31, 22.04], [2.9, 5.48, 23.79], [-0.0, 8.58, 23.9], [-1.45, 9.75, 23.98], [-2.9, 7.02, 24.71], [-1.45, 6.99, 25.68], [4.36, 4.23, 25.86], [0.0, 9.83, 26.89], [-1.44, 7.0, 27.52], [0.02, 8.23, 27.69], [0.03, 5.78, 27.7], [-4.35, 6.75, 6.7], [1.45, 4.31, 6.73], [0.0, 5.53, 6.96], [1.45, 2.72, 7.54], [0.0, 2.7, 8.56], [0.0, 5.56, 8.78], [1.45, 5.52, 9.75], [0.0, 2.8, 10.44], [1.45, 3.97, 10.53], [1.45, 1.45, 10.64], [0.0, 2.64, 12.39], [-2.9, 5.72, 12.51], [-4.35, 6.89, 12.56], [0.0, 4.16, 13.32], [1.45, 4.11, 14.31], [1.45, 1.41, 14.41], [0.0, 1.36, 15.4], [1.45, 4.23, 16.16], [0.0, 5.41, 16.21], [2.9, 2.88, 16.33], [1.45, 4.06, 18.09], [1.45, 1.53, 18.22], [0.0, 2.71, 18.26], [1.45, 5.59, 19.03], [0.0, 5.54, 20.01], [0.0, 2.83, 20.12], [1.45, 2.78, 21.1], [0.0, 0.05, 21.87], [-4.35, 6.84, 21.91], [1.45, 4.31, 22.04], [-0.01, 5.48, 23.79], [2.91, 2.97, 23.91], [1.46, 4.14, 23.97], [0.02, 1.42, 24.68], [-4.35, 7.0, 25.68], [1.46, 4.23, 25.85], [2.91, 4.21, 26.86], [1.44, 1.42, 27.52], [-2.89, 8.25, 27.73], [-2.92, 5.78, 27.76], [1.45, 6.75, 6.7], [-4.35, 4.31, 6.73], [0.0, 11.14, 6.96], [1.45, 8.33, 7.54], [0.0, 8.31, 8.56], [0.0, 11.17, 8.78], [-4.35, 5.52, 9.75], [0.0, 8.41, 10.44], [1.45, 9.57, 10.53], [1.45, 7.06, 10.64], [0.0, 8.25, 12.39], [2.9, 5.72, 12.51], [1.45, 6.89, 12.56], [0.0, 9.77, 13.32], [1.45, 9.72, 14.31], [1.45, 7.02, 14.41], [0.0, 6.97, 15.4], [-4.35, 4.23, 16.16], [0.0, 11.02, 16.21], [-2.9, 2.88, 16.33], [1.45, 9.67, 18.09], [1.45, 7.14, 18.22], [0.0, 8.32, 18.26], [-4.35, 5.59, 19.03], [0.0, 11.15, 20.01], [0.0, 8.44, 20.12], [1.45, 8.39, 21.1], [0.0, 5.66, 21.87], [1.45, 6.84, 21.91], [-4.35, 4.31, 22.04], [0.01, 11.1, 23.79], [-2.91, 2.98, 23.9], [1.45, 9.75, 23.98], [-0.02, 7.03, 24.68], [1.45, 6.98, 25.62], [-4.36, 4.25, 25.86], [-2.91, 4.23, 26.87], [1.46, 7.0, 27.42], [2.89, 8.24, 27.63], [2.92, 5.8, 27.66], [4.35, 6.75, 6.7], [-1.45, 4.31, 6.73], [-2.9, 5.53, 6.96], [-1.45, 2.72, 7.54], [2.9, 8.31, 8.56], [-2.9, 5.56, 8.78], [-1.45, 5.52, 9.75], [2.9, 8.41, 10.44], [-1.45, 3.97, 10.53], [-1.45, 1.45, 10.64], [2.9, 8.25, 12.39], [0.0, 0.11, 12.51], [4.35, 6.89, 12.56], [-2.9, 4.16, 13.32], [-1.45, 4.11, 14.31], [-1.45, 1.41, 14.41], [2.9, 6.97, 15.4], [-1.45, 4.23, 16.16], [-2.9, 5.41, 16.21], [0.0, 2.88, 16.33], [-1.45, 4.06, 18.09], [-1.45, 1.53, 18.22], [2.9, 8.32, 18.26], [-1.45, 5.59, 19.03], [-2.9, 5.54, 20.01], [-2.9, 2.83, 20.12], [-1.45, 2.78, 21.1], [2.9, 5.66, 21.87], [4.35, 6.84, 21.91], [-1.45, 4.31, 22.04], [-2.9, 5.49, 23.8], [0.01, 2.97, 23.9], [-1.45, 4.14, 23.97], [2.9, 7.03, 24.66], [4.36, 6.99, 25.62], [-1.46, 4.25, 25.85], [0.0, 4.22, 26.84], [-1.46, 1.42, 27.42], [-0.02, 2.65, 27.67], [-0.02, 0.2, 27.72], [1.18, 7.6, 44.59], [-2.31, 3.12, 43.65], [1.76, 9.29, 41.55], [2.92, 7.04, 41.54], [1.18, 7.6, 39.43], [-2.3, 3.12, 38.58], [1.18, 7.6, 36.68], [-2.3, 3.12, 35.82], [1.76, 9.29, 33.7], [2.92, 7.04, 33.68], [1.17, 7.61, 31.6], [-2.27, 3.11, 30.65], [4.66, 6.48, 44.59], [1.18, 2.0, 43.65], [-0.56, 2.56, 41.55], [-5.21, 5.92, 41.54], [4.66, 6.48, 39.43], [1.18, 1.99, 38.58], [4.66, 6.48, 36.68], [1.18, 1.99, 35.82], [-0.56, 2.56, 33.69], [-5.2, 5.92, 33.68], [4.67, 6.47, 31.6], [1.19, 1.96, 30.61], [0.02, 4.24, 44.59], [2.34, 5.36, 43.65], [0.6, 5.92, 41.55], [1.76, 3.68, 41.54], [0.02, 4.24, 39.43], [2.34, 5.36, 38.58], [0.02, 4.24, 36.68], [2.34, 5.36, 35.82], [0.59, 5.92, 33.69], [1.76, 3.68, 33.68], [0.02, 4.24, 31.58], [2.31, 5.37, 30.65], [-2.3, 8.73, 44.59], [0.02, 9.85, 43.65], [4.08, 4.8, 41.55], [-0.56, 8.17, 41.54], [-2.3, 8.73, 39.43], [0.02, 9.85, 38.58], [-2.3, 8.72, 36.68], [0.02, 9.85, 35.82], [4.08, 4.8, 33.7], [-0.57, 8.16, 33.68], [-2.3, 8.73, 31.58], [0.02, 9.85, 30.64], [-3.47, 5.36, 44.59], [-1.14, 6.48, 43.65], [-2.89, 7.04, 41.55], [-1.72, 4.8, 41.54], [-3.47, 5.36, 39.43], [-1.14, 6.48, 38.58], [-3.47, 5.36, 36.68], [-1.14, 6.48, 35.82], [-2.89, 7.04, 33.69], [-1.72, 4.8, 33.67], [-3.47, 5.35, 31.57], [-1.16, 6.52, 30.61]], "largest_force_eV_per_A": 0.032}, "notes_on_the_results": {"warnings": ["HfSiS has few states at its Fermi level, which its faces, strain or doping can therefore move, and it's calculated without spin–orbit coupling."]}, "run_times": ["structure search with the learned potential PET-MAD and D3 (220 atoms): 578 s on 16 vCPUs (AMD EPYC).", "r²SCAN+rVV10 potentials and edges of a bulk crystal in our DFT code (10 atoms): 5 s on 16 vCPUs (Intel Xeon).", "HSE06 band edges of a bulk crystal in our DFT code (10 atoms): 27 s on 16 vCPUs (Intel Xeon).", "r²SCAN+rVV10 relaxation of a slab in our DFT code, 3 runs (60 to 220 atoms): 60 to 396 s each on 16 vCPUs (AMD EPYC).", "r²SCAN+rVV10 single point of a slab in our DFT code (220 atoms): 423 s on 60 vCPUs (Intel Xeon).", "r²SCAN+rVV10 single point of a slab in our DFT code, 2 runs (60 to 160 atoms): 126 to 239 s each on 16 vCPUs (AMD EPYC, Intel Xeon)."]}